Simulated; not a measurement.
{"formula": "Fr4VS4", "space_group": "P4_2/nmc", "property": "effective masses", "method": {"name": "r²SCAN+rVV10 without spin–orbit coupling or phonons, as the bare bands' conductivity masses, averaged over each edge's carriers at 300 K", "program": "The DFT code and BoltzTraP2 26.3.1"}, "notes": ["A carrier's mass is the harmonic mean over directions.", "The distance to the next band is the least at one k-point, among the states within 0.1 eV of the edge.", "A density-of-states mass is that of one band with both spins which would hold as many carriers.", "Spin–orbit coupling on its heavy atoms can change the masses markedly.", "The moments are held in their order, which a real crystal may have lost at 300 K. Another order, even of nearly the same energy, can halve or double a heavy mass.", "The remaining notes are on the crystal's structure and ground state.", "Nearly all the compounds of Fr from which the hull is built are copies of like elements' compounds, so a missing competing phase is likelier than usual.", "r²SCAN+rVV10 can choose the wrong magnetic order, or give one to a crystal that really has none."], "caution": "Some of these results are doubtful; see the notes after them.", "structure": {"origin_choice": 2, "cell": {"a": 9.643, "c": 7.259}, "sites": [["Fr", "8g", 0.25, 0.0339, 0.6059], ["V", "2a", 0.75, 0.25, 0.75], ["S", "8g", 0.25, 0.5559, 0.0836]], "relaxed_in": "r²SCAN+rVV10", "starting_structure": "a guess, made by putting other elements into another crystal's structure, with its cell estimated from like compounds, by learned potentials and a fit to DFT's volumes"}, "values": {"electron_mass_mₑ": 3.4, "electron_masses_by_direction_mₑ": {"in the ab plane": 2.9, "along c": 5.5}, "electron_density_of_states_mass_mₑ": 2.8, "effective_density_of_conduction_states_at_300_K_per_cm3": 1.1e+20, "conduction_bottom_at": "A", "distance_to_the_next_conduction_band_of_its_spin_eV": 0.0, "distance_to_the_conduction_bottom_of_the_other_spin_eV": 0.75, "hole_mass_mₑ": 3.9, "hole_masses_by_direction_mₑ": {"in the ab plane": 6.1, "along c": 2.3}, "hole_density_of_states_mass_mₑ": 2.3, "effective_density_of_valence_states_at_300_K_per_cm3": 8.9e+19, "valence_top_at": "Γ", "distance_to_the_next_valence_band_of_its_spin_eV": 0.0, "distance_to_the_valence_top_of_the_other_spin_eV": 1.54}, "ground_state": {"method": "r²SCAN+rVV10", "program": "dft", "energy_above_hull_meV_per_atom": 0, "magnetic_order": "ferromagnetic", "kind_of_order_is_decided_in_this_method": false}, "notes_on_the_results": {"notes": ["Two bands of one spin meet at the conduction bottom, to within 5 meV.", "The gap of these bands, 0.27 eV, is well under HSE06's, 1.83, but HSE06 can overstate the gaps of such compounds, so either may be the nearer.", "The real crystal may be a metal, without these band edges.", "The remaining notes are on the crystal's structure and ground state.", "The magnetic order is undecided, since the lowest states are too close to rank with confidence.", "The gap depends on the order: in r²SCAN+rVV10 and on the same k-points, another state, with opposed spins and no net moment, has a gap that is 0.18 eV wider.", "Calculated moments can open a gap as narrow as this crystal's in one that is really a metal, as r²SCAN's do in TaSe₂, though a real gap may also be wider."], "on_the_method": {"known_error": "We have no test on magnets or on bands as narrow as its electrons' and holes', whose masses depend strongly on the functional, and whose real carriers often hop as small polarons."}}, "run_times": {"this_property": ["r²SCAN+rVV10 single point with band energies, 5 runs (18 atoms, 64 k-points, spin-polarised): from 78 s (bands at 15 k-points) to 5.5 min (bands at 320 k-points) on 16 vCPUs (Intel Xeon), summing to 15 min.", "BoltzTraP2, band interpolation and Boltzmann transport (18 atoms, 4 bands, 118 irreducible k-points): 3 s on 4 vCPUs (AMD EPYC).", "Together these used 4.0 vCPU-hours."]}}